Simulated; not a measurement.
{"series": "Thermal ALD from Cu(dmap)2 and Al(CH3)2Cl and then H2", "what_changes": "the film or its face", "about": "These values are gathered from the members' own records, and the series may have further members that aren't given here. A pair of members is compared in the methods that have both. The methods disagree on it if two put it in opposite orders, each by more than any stated margin, and it's otherwise too close to tell if one is within that margin. Signs are counted likewise. A percentage is null where the mean size is within the margin. Agreement between methods doesn't show that they're right.", "quantities": [{"quantity": "the lowest temperature at which one dose of the precursor by itself leaves a C atom a nm² in broken ligands, in K", "methods_and_checks": ["Our own mean-field simulations of thermal ALD on one face of the film, every 25 °C from 50 to 650 °C, with rate constants from plane-wave DFT: rev-vdW-DF2's structures and vibrations, and each functional's single points. Doses are 10 Pa of the precursor for 2 s and 100 Pa of each co-reactant for 10 s. optB88-vdW is close kin to rev-vdW-DF2, and RPBE has no dispersion, which can give a molecule a false barrier to landing. The model has only the film's own surface and buries free carbon only where a quantity says so, so it can miss the decomposition that ends a real window. It assumes that by-products never return, so that an uphill cycle can run, that a dose of Si or B limits itself, and that just one layer of a compound film can react in a cycle, and mixes freely. It also assumes that H and a co-reactant's own species don't crowd the precursor's, though in DFT's layers they do. Many windows rest on that, so a note gives rev-vdW-DF2's value with shared crowding where it differs. Each cycle has its own list of steps, whose choice can change a carbon-bearing precursor's growth hundreds of times, and decide whether there is any. A full layer can jam, since a step's products need their whole size in it, which can give a false lack of growth. Growth can be very sensitive to those sizes: making one residue 7% smaller cut one cycle's a hundredfold, and giving fragments that differ only in H their own sizes, in place of one, moved some onsets by over 200 K, in several functionals alike. Growth counts as the film's where it's near its composition, the precursor doesn't go on depositing with its residues, and no one foreign solid stays favoured, with over one atom a nm² of its foreign elements on the face, through all the doses (in unlimited growth, the precursor's) of the last cycle, or of most of the last ones where they swing. One usually is after some dose, so a real film may be impure. Growth doesn't count as self-limited where a longer dose of the precursor, or of a co-reactant with Al or Zn, was found to raise the deposit steeply, to several layers. All four functionals put every checked deposition from a halide, a carbonyl or RuO4 too far uphill, by about half of its enthalpy's mean size, so a lack of growth, or etching, may be false even where they agree. This model missed our pass mark against published processes (70% of each outcome right, and temperatures within 50 K, better than guessing their median and 75% in order). So did an earlier version, whose cases guided its changes. It ran at its own doses, on flat faces, and is fitted to no case, but wasn't built blind to any. Growth counted, self-limited or not, at any temperature that the paper tried, unless one foreign solid stayed favoured. The figures are rev-vdW-DF2's. Its new cases are too few for a pass. Of 6 processes that grew the metal, it grew it in 3, but all of those are just old cases with one more dose. In 6 that grew an oxide or a nitride, it grew no metal, but nothing else either. For 7 precursors, its temperatures of decomposition were a mean 219 K from the published ones (42% of the absolute temperature; +162 K with its sign), or 120 K (23%; +40 K) if their carbon can become graphite, against 85 K for guessing their median. Many of the published ones are only upper bounds, and one is disputed. On the old cases, which are no test of the changes, it grew the metal in 19 of the 24 that did (RPBE in 4, and rev-vdW-DF2 in 2 if every adsorbate crowds every other), and wrongly in 3 of the 11 that didn't. It was off by 78 K (16%; +58 K) in 18 lowest reported temperatures of growth, against 47 K for guessing, and by 267 K (50%; +255 K) in 8 of decomposition, or 126 K (24%; +37 K) with graphite, against 86 K. Temperatures outside 50 to 650 °C count as those ends, and without graphite 9 of the 15 precursors didn't decompose below 650 °C. Most of the processes that grew the metal burn the ligands of Ru, Rh or Ir, and none confirms the model's growth from a chloride, or of a silicide or an aluminide. The model also missed our pass mark on published processes for Co, Cu, Ni, Pt, W and four nitrides, with no silicide or aluminide among them. They were listed beforehand, but the model was then changed after runs on closely related cycles, and a few weren't calculated. In rev-vdW-DF2 it grew the metal in 13 of 15 that did (7 if every adsorbate crowds every other, and 4 in RPBE), though two of those were only a Cu precursor's own decomposition. The count stayed at 13 until more of nitrogen's steps were added, which made it 14, but that came after these results had been seen, so the gain is no test. It grew the metal in just 2 of 12 more that had been set aside as poorer tests. It grew a conducting nitride in 2 of 10 that did, and only from 450 °C. Of 28 that gave an oxide, another nitride or nothing, it wrongly grew the conductor in 11 (4 with that crowding), and nothing in 14. With O₂ or O₃ as the only co-reactant, all 12 processes of Co, Cu, Ni and W really gave oxides, but it gave the metal in 7. It was off by a mean 122 K (23% of the absolute temperature; +89 K with its sign) in 11 lowest reported temperatures of growth, most of all on the nitrides, against 79 K for guessing their median. In 11 temperatures of decomposition, many only bounds and none on Cu or Ni, it was off by 264 K (51%; +264 K), or 135 K (26%; +84 K) with graphite, against 66 K. Those figures count as 650 °C the 2 that didn't grow below that, and the 7 that didn't decompose (1 with graphite)."], "members": [{"member": "η₂-CuAl(001)", "note": "None up to 923 K in RPBE. With shared crowding, 573 K. Any metal from the precursor by itself grows at this compound face's rates, though it would soon cover the face, so such growth may be false. As the precursor lands, a ligand already lets go of much of its hold on the metal, so its binding includes that, and its first barriers aren't those of the whole molecule. Whether a search finds such a form is partly chance, and can make similar precursors' binding differ by over 2 eV. The precursor's carbon has no sink in the model's main runs, so any that stays shuts the face, and limits the growth by assumption. A lack of deposition by the precursor alone, or a window's upper end, is therefore no sign that it's stable. In the other limit, if its carbon can also become graphite with no barrier, which may be too easy, the precursor alone first goes on depositing at 175 °C in rev-vdW-DF2. Only bare C atoms and chains become graphite, so any other fragments can jam the face, and delay that by over 100 K. Near or below the simulated amounts of O*, DFT's layers rebuild the face or react, so their saturation is unsure, and a real face may go on reacting.", "rev-vdW-DF2": 523.0, "r²SCAN+rVV10": 523.0, "optB88-vdW": 523.0}, {"member": "θ-CuAl₂(001)", "note": "Perhaps lower in RPBE. With shared crowding, 398 K. As the precursor lands, a ligand already lets go of much of its hold on the metal, so its binding includes that, and its first barriers aren't those of the whole molecule. Whether a search finds such a form is partly chance, and can make similar precursors' binding differ by over 2 eV. The precursor's carbon has no sink in the model's main runs, so any that stays shuts the face, and limits the growth by assumption. A lack of deposition by the precursor alone, or a window's upper end, is therefore no sign that it's stable. In the other limit, if its carbon can also become graphite with no barrier, which may be too easy, the precursor alone still stops up to 650 °C in rev-vdW-DF2. Other residues, or fragments that don't reach bare C, can still shut the face, so that is no sign of stability either. Near or below the simulated amounts of Cu*, dmap* and O*, DFT's layers rebuild the face or react, so their saturation is unsure, and a real face may go on reacting.", "rev-vdW-DF2": 423.0, "r²SCAN+rVV10": 423.0, "optB88-vdW": 448.0, "RPBE": 323.0}, {"member": "θ-CuAl₂(101)", "note": "None up to 923 K in RPBE. With shared crowding, none. As the precursor lands, a ligand already lets go of much of its hold on the metal, so its binding includes that, and its first barriers aren't those of the whole molecule. Whether a search finds such a form is partly chance, and can make similar precursors' binding differ by over 2 eV. The precursor's carbon has no sink in the model's main runs, so any that stays shuts the face, and limits the growth by assumption. A lack of deposition by the precursor alone, or a window's upper end, is therefore no sign that it's stable. In the other limit, if its carbon can also become graphite with no barrier, which may be too easy, the precursor alone still stops up to 650 °C in rev-vdW-DF2. Other residues, or fragments that don't reach bare C, can still shut the face, so that is no sign of stability either. Near or below the simulated amounts of Cu*, dmap* and O*, DFT's layers rebuild the face or react, so their saturation is unsure, and a real face may go on reacting.", "rev-vdW-DF2": 423.0, "r²SCAN+rVV10": 423.0, "optB88-vdW": 398.0}], "agreement": {"margin": 25.0, "all methods but RPBE": {"on_each_member's_sign": {"agree": 3, "disagree": 0}, "on_each_pair's_order": {"agree": 2, "disagree": 0, "too_close_to_tell": 1}}, "all methods": {"on_each_member's_sign": {"agree": 3, "disagree": 0}, "on_each_pair's_order": {"agree": 2, "disagree": 0, "too_close_to_tell": 1}}, "r²SCAN+rVV10 against rev-vdW-DF2": {"on_each_member's_sign": {"agree": 3, "disagree": 0}, "on_each_pair's_order": {"agree": 2, "disagree": 0, "too_close_to_tell": 1}, "mean_difference": 0.0, "mean_absolute_difference_as_percent_of_the_mean_size": 0.0, "mean_absolute_difference_in_changes_between_members_as_percent_of_their_mean_size": 0.0}, "optB88-vdW against rev-vdW-DF2": {"on_each_member's_sign": {"agree": 3, "disagree": 0}, "on_each_pair's_order": {"agree": 2, "disagree": 0, "too_close_to_tell": 1}, "mean_difference": 0.0, "mean_absolute_difference_as_percent_of_the_mean_size": 3.7, "mean_absolute_difference_in_changes_between_members_as_percent_of_their_mean_size": 50.0}}}, {"quantity": "the width of the film's window of self-limited growth up to 400 °C, in K (25 for each temperature in it)", "methods_and_checks": ["Our own mean-field simulations of thermal ALD on one face of the film, every 25 °C from 50 to 650 °C, with rate constants from plane-wave DFT: rev-vdW-DF2's structures and vibrations, and each functional's single points. Doses are 10 Pa of the precursor for 2 s and 100 Pa of each co-reactant for 10 s. optB88-vdW is close kin to rev-vdW-DF2, and RPBE has no dispersion, which can give a molecule a false barrier to landing. The model has only the film's own surface and buries free carbon only where a quantity says so, so it can miss the decomposition that ends a real window. It assumes that by-products never return, so that an uphill cycle can run, that a dose of Si or B limits itself, and that just one layer of a compound film can react in a cycle, and mixes freely. It also assumes that H and a co-reactant's own species don't crowd the precursor's, though in DFT's layers they do. Many windows rest on that, so a note gives rev-vdW-DF2's value with shared crowding where it differs. Each cycle has its own list of steps, whose choice can change a carbon-bearing precursor's growth hundreds of times, and decide whether there is any. A full layer can jam, since a step's products need their whole size in it, which can give a false lack of growth. Growth can be very sensitive to those sizes: making one residue 7% smaller cut one cycle's a hundredfold, and giving fragments that differ only in H their own sizes, in place of one, moved some onsets by over 200 K, in several functionals alike. Growth counts as the film's where it's near its composition, the precursor doesn't go on depositing with its residues, and no one foreign solid stays favoured, with over one atom a nm² of its foreign elements on the face, through all the doses (in unlimited growth, the precursor's) of the last cycle, or of most of the last ones where they swing. One usually is after some dose, so a real film may be impure. Growth doesn't count as self-limited where a longer dose of the precursor, or of a co-reactant with Al or Zn, was found to raise the deposit steeply, to several layers. All four functionals put every checked deposition from a halide, a carbonyl or RuO4 too far uphill, by about half of its enthalpy's mean size, so a lack of growth, or etching, may be false even where they agree. This model missed our pass mark against published processes (70% of each outcome right, and temperatures within 50 K, better than guessing their median and 75% in order). So did an earlier version, whose cases guided its changes. It ran at its own doses, on flat faces, and is fitted to no case, but wasn't built blind to any. Growth counted, self-limited or not, at any temperature that the paper tried, unless one foreign solid stayed favoured. The figures are rev-vdW-DF2's. Its new cases are too few for a pass. Of 6 processes that grew the metal, it grew it in 3, but all of those are just old cases with one more dose. In 6 that grew an oxide or a nitride, it grew no metal, but nothing else either. For 7 precursors, its temperatures of decomposition were a mean 219 K from the published ones (42% of the absolute temperature; +162 K with its sign), or 120 K (23%; +40 K) if their carbon can become graphite, against 85 K for guessing their median. Many of the published ones are only upper bounds, and one is disputed. On the old cases, which are no test of the changes, it grew the metal in 19 of the 24 that did (RPBE in 4, and rev-vdW-DF2 in 2 if every adsorbate crowds every other), and wrongly in 3 of the 11 that didn't. It was off by 78 K (16%; +58 K) in 18 lowest reported temperatures of growth, against 47 K for guessing, and by 267 K (50%; +255 K) in 8 of decomposition, or 126 K (24%; +37 K) with graphite, against 86 K. Temperatures outside 50 to 650 °C count as those ends, and without graphite 9 of the 15 precursors didn't decompose below 650 °C. Most of the processes that grew the metal burn the ligands of Ru, Rh or Ir, and none confirms the model's growth from a chloride, or of a silicide or an aluminide. The model also missed our pass mark on published processes for Co, Cu, Ni, Pt, W and four nitrides, with no silicide or aluminide among them. They were listed beforehand, but the model was then changed after runs on closely related cycles, and a few weren't calculated. In rev-vdW-DF2 it grew the metal in 13 of 15 that did (7 if every adsorbate crowds every other, and 4 in RPBE), though two of those were only a Cu precursor's own decomposition. The count stayed at 13 until more of nitrogen's steps were added, which made it 14, but that came after these results had been seen, so the gain is no test. It grew the metal in just 2 of 12 more that had been set aside as poorer tests. It grew a conducting nitride in 2 of 10 that did, and only from 450 °C. Of 28 that gave an oxide, another nitride or nothing, it wrongly grew the conductor in 11 (4 with that crowding), and nothing in 14. With O₂ or O₃ as the only co-reactant, all 12 processes of Co, Cu, Ni and W really gave oxides, but it gave the metal in 7. It was off by a mean 122 K (23% of the absolute temperature; +89 K with its sign) in 11 lowest reported temperatures of growth, most of all on the nitrides, against 79 K for guessing their median. In 11 temperatures of decomposition, many only bounds and none on Cu or Ni, it was off by 264 K (51%; +264 K), or 135 K (26%; +84 K) with graphite, against 66 K. Those figures count as 650 °C the 2 that didn't grow below that, and the 7 that didn't decompose (1 with graphite)."], "members": [{"member": "η₂-CuAl(001)", "note": "Any metal from the precursor by itself grows at this compound face's rates, though it would soon cover the face, so such growth may be false. As the precursor lands, a ligand already lets go of much of its hold on the metal, so its binding includes that, and its first barriers aren't those of the whole molecule. Whether a search finds such a form is partly chance, and can make similar precursors' binding differ by over 2 eV. The precursor's carbon has no sink in the model's main runs, so any that stays shuts the face, and limits the growth by assumption. A lack of deposition by the precursor alone, or a window's upper end, is therefore no sign that it's stable. In the other limit, if its carbon can also become graphite with no barrier, which may be too easy, the precursor alone first goes on depositing at 175 °C in rev-vdW-DF2. Only bare C atoms and chains become graphite, so any other fragments can jam the face, and delay that by over 100 K. In rev-vdW-DF2 at 375 to 400 °C a dose converts or removes nearly all of the main solid in the one layer within reach, so with a deeper reach it might go on. Near or below the simulated amounts of Cl* and O*, DFT's layers rebuild the face or react, so their saturation is unsure, and a real face may go on reacting.", "rev-vdW-DF2": 0.0, "r²SCAN+rVV10": 0.0, "optB88-vdW": 0.0, "RPBE": 0.0}, {"member": "θ-CuAl₂(001)", "note": "As the precursor lands, a ligand already lets go of much of its hold on the metal, so its binding includes that, and its first barriers aren't those of the whole molecule. Whether a search finds such a form is partly chance, and can make similar precursors' binding differ by over 2 eV. The precursor's carbon has no sink in the model's main runs, so any that stays shuts the face, and limits the growth by assumption. A lack of deposition by the precursor alone, or a window's upper end, is therefore no sign that it's stable. In the other limit, if its carbon can also become graphite with no barrier, which may be too easy, the precursor alone still stops up to 650 °C in rev-vdW-DF2. Other residues, or fragments that don't reach bare C, can still shut the face, so that is no sign of stability either. Growth counts as self-limited at 525 to 575 °C in optB88-vdW; 600 °C in RPBE, but may not be saturated, since at up to 100 K less the deposit rises steeply with a longer dose. At 125 °C in optB88-vdW, where no growth is given, Cu starts to deposit within 200 more cycles, though perhaps not as the pure film. A functional was run so long at one temperature at most, so growth may start late at others too. In rev-vdW-DF2 at 250 to 325 °C a dose converts or removes nearly all of the main solid in the one layer within reach, so with a deeper reach it might go on. Near or below the simulated amounts of Cu*, dmap* and O*, DFT's layers rebuild the face or react, so their saturation is unsure, and a real face may go on reacting.", "rev-vdW-DF2": 0.0, "r²SCAN+rVV10": 0.0, "optB88-vdW": 0.0, "RPBE": 0.0}, {"member": "θ-CuAl₂(101)", "note": "As the precursor lands, a ligand already lets go of much of its hold on the metal, so its binding includes that, and its first barriers aren't those of the whole molecule. Whether a search finds such a form is partly chance, and can make similar precursors' binding differ by over 2 eV. The precursor's carbon has no sink in the model's main runs, so any that stays shuts the face, and limits the growth by assumption. A lack of deposition by the precursor alone, or a window's upper end, is therefore no sign that it's stable. In the other limit, if its carbon can also become graphite with no barrier, which may be too easy, the precursor alone still stops up to 650 °C in rev-vdW-DF2. Other residues, or fragments that don't reach bare C, can still shut the face, so that is no sign of stability either. Growth counts as self-limited at 425 to 500 °C in rev-vdW-DF2, but may not be saturated, since at up to 100 K less the deposit rises steeply with a longer dose. In rev-vdW-DF2 at 325 °C a dose converts or removes nearly all of the main solid in the one layer within reach, so with a deeper reach it might go on. Near or below the simulated amounts of Cu*, dmap*, Cl* and O*, DFT's layers rebuild the face or react, so their saturation is unsure, and a real face may go on reacting.", "rev-vdW-DF2": 0.0, "r²SCAN+rVV10": 0.0, "optB88-vdW": 0.0, "RPBE": 0.0}], "agreement": {"margin": 25.0, "all methods but RPBE": {"on_each_member's_sign": {"agree": 0, "disagree": 0, "too_close_to_tell": 3}, "on_each_pair's_order": {"agree": 0, "disagree": 0, "too_close_to_tell": 3}}, "all methods": {"on_each_member's_sign": {"agree": 0, "disagree": 0, "too_close_to_tell": 3}, "on_each_pair's_order": {"agree": 0, "disagree": 0, "too_close_to_tell": 3}}, "r²SCAN+rVV10 against rev-vdW-DF2": {"on_each_member's_sign": {"agree": 0, "disagree": 0, "too_close_to_tell": 3}, "on_each_pair's_order": {"agree": 0, "disagree": 0, "too_close_to_tell": 3}, "mean_difference": 0.0, "mean_absolute_difference_as_percent_of_the_mean_size": null, "mean_absolute_difference_in_changes_between_members_as_percent_of_their_mean_size": null}, "optB88-vdW against rev-vdW-DF2": {"on_each_member's_sign": {"agree": 0, "disagree": 0, "too_close_to_tell": 3}, "on_each_pair's_order": {"agree": 0, "disagree": 0, "too_close_to_tell": 3}, "mean_difference": 0.0, "mean_absolute_difference_as_percent_of_the_mean_size": null, "mean_absolute_difference_in_changes_between_members_as_percent_of_their_mean_size": null}, "RPBE against rev-vdW-DF2": {"on_each_member's_sign": {"agree": 0, "disagree": 0, "too_close_to_tell": 3}, "on_each_pair's_order": {"agree": 0, "disagree": 0, "too_close_to_tell": 3}, "mean_difference": 0.0, "mean_absolute_difference_as_percent_of_the_mean_size": null, "mean_absolute_difference_in_changes_between_members_as_percent_of_their_mean_size": null}}}]}